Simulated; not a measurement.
{"formula": "ScHf3Pt4", "space_group": "Pm", "property": "Bader charges", "method": {"name": "r²SCAN, with Bader's analysis of the density", "program": "our DFT code", "known_error": "In our tests on over 100 crystals, our DFT code's and VASP's mean charges of an element differed by 0.01 e in the median, and by about 0.3 e at most, in perchlorates, where our DFT code's match a calculation with all the electrons."}, "notes": ["A Bader charge is not an oxidation state: in a salt it's usually smaller, and in an alloy it also counts how the atoms share the space.", "Our own script averages the atoms' charges, and gives any maximum of the density on a bond between two like atoms of a non-metal or metalloid to those atoms.", "Electrons between the atoms, as in an electride, count as an atom's unless the density has a maximum there.", "The values leave out spin–orbit coupling."], "values": {"mean_charges_e": {"Sc": 1.67, "Hf": 1.83, "Pt": -1.79}, "mean_basin_volumes_Å3": {"Sc": 10.4, "Hf": 13.4, "Pt": 24.6}}, "structure": {"cell": {"a": 5.372, "b": 4.377, "c": 6.339, "beta": 90.37}, "sites": [["Sc", "1a", 0, 0, 0], ["Hf", "1a", 0.2114, 0, 0.4992], ["Hf", "1b", 0.497, 0.5, 0.1438], ["Hf", "1b", 0.7138, 0.5, 0.6435], ["Pt", "1a", 0.5154, 0, 0.8659], ["Pt", "1a", 0.6891, 0, 0.3652], ["Pt", "1b", 0.0186, 0.5, 0.2827], ["Pt", "1b", 0.1946, 0.5, 0.7728]], "relaxed_in": "r²SCAN", "starting_structure": "a guess, made by putting other elements into another crystal's structure, and relaxing or resizing it with learned potentials"}, "ground_state": {"method": "r²SCAN", "program": "our DFT code", "energy_above_hull_meV_per_atom": 19, "magnetic_order": "none"}, "run_times": {"this_property": ["Our DFT code, r²SCAN single point with Bader charges (8 atoms, 576 k-points): 24 s on 16 vCPUs (AMD EPYC)."]}}